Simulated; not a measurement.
{"formula": "HfO(SO4)", "space_group": "Pnma", "property": "Raman spectrum", "method": {"name": "harmonic modes at Γ, from force constants, Born charges and Raman tensors by perturbation theory in r²SCAN, with Placzek's formula for a powder's areas at 532 nm and 300 K, off resonance", "program": "The DFT code, with our own scripts for the modes, their symmetries and their areas", "known_error": "In our tests on 40 insulators, half of 110 measured Raman lines were met within 1.4%, and nine in ten within 7%; none of those crystals had an imaginary mode at Γ."}, "notes": ["Strongest means of largest area. Widths aren't calculated, and a narrow line may stand taller.", "A mode whose frequency is imaginary or zero has no Raman strength.", "Only a few kinds of bond are examined in naming a mode's motion, so it may also stretch others.", "A negative frequency is an imaginary one.", "Wavevectors q are in the reciprocal axes of the conventional cell.", "The values leave out spin–orbit coupling.", "The remaining notes are on the crystal's structure and ground state.", "The gap in r²SCAN is typically 20 to 30% too narrow, by our tests."], "caution": "Some of these results are doubtful; see the notes after them.", "values": {"lines_allowed_by_symmetry": 36, "strongest_line_cm-1": null, "strongest_line_percent_of_area": null, "strongest_line_efficiency_1e-9_per_cm_per_sr": null, "total_efficiency_1e-9_per_cm_per_sr": null, "lines": [{"frequency_cm-1": -20, "symmetry": "B2g", "area_percent_of_strongest": null, "kinetic_energy_and_motion": "O 90%; turns SO₄ groups"}, {"frequency_cm-1": 7, "symmetry": "B1g", "area_percent_of_strongest": null, "kinetic_energy_and_motion": "O 100%; turns SO₄ groups"}, {"frequency_cm-1": 73, "symmetry": "B3g", "area_percent_of_strongest": null, "kinetic_energy_and_motion": "O 95%; turns SO₄ groups"}, {"frequency_cm-1": 83, "symmetry": "B1g", "area_percent_of_strongest": null, "kinetic_energy_and_motion": "O 87%; turns SO₄ groups"}, {"frequency_cm-1": 93, "symmetry": "B3g", "area_percent_of_strongest": null, "kinetic_energy_and_motion": "O 89%; turns SO₄ groups"}, {"frequency_cm-1": 97, "symmetry": "Ag", "area_percent_of_strongest": null, "kinetic_energy_and_motion": "Hf 76%, O 15%"}, {"frequency_cm-1": 105, "symmetry": "Ag", "area_percent_of_strongest": null, "kinetic_energy_and_motion": "O 91%; turns SO₄ groups"}, {"frequency_cm-1": 142, "symmetry": "B2g", "area_percent_of_strongest": null, "kinetic_energy_and_motion": "Hf 59%, O 27%"}, {"frequency_cm-1": 164, "symmetry": "B3g", "area_percent_of_strongest": null, "kinetic_energy_and_motion": "O 82%"}, {"frequency_cm-1": 178, "symmetry": "Ag", "area_percent_of_strongest": null, "kinetic_energy_and_motion": "O 73%, S 18%; shifts SO₄ groups"}, {"frequency_cm-1": 182, "symmetry": "B1g", "area_percent_of_strongest": null, "kinetic_energy_and_motion": "O 79%, S 17%; shifts SO₄ groups"}, {"frequency_cm-1": 219, "symmetry": "B2g", "area_percent_of_strongest": null, "kinetic_energy_and_motion": "O 46%, Hf 41%"}, {"frequency_cm-1": 229, "symmetry": "B1g", "area_percent_of_strongest": null, "kinetic_energy_and_motion": "Hf 94%"}, {"frequency_cm-1": 230, "symmetry": "B3g", "area_percent_of_strongest": null, "kinetic_energy_and_motion": "Hf 94%"}, {"frequency_cm-1": 237, "symmetry": "B2g", "area_percent_of_strongest": null, "kinetic_energy_and_motion": "Hf 64%, O 29%"}, {"frequency_cm-1": 240, "symmetry": "Ag", "area_percent_of_strongest": null, "kinetic_energy_and_motion": "Hf 82%"}, {"frequency_cm-1": 253, "symmetry": "Ag", "area_percent_of_strongest": null, "kinetic_energy_and_motion": "O 54%, Hf 30%, S 15%; shifts SO₄ groups"}, {"frequency_cm-1": 285, "symmetry": "B2g", "area_percent_of_strongest": null, "kinetic_energy_and_motion": "O 53%, Hf 26%, S 21%; shifts SO₄ groups"}, {"frequency_cm-1": 428, "symmetry": "Ag", "area_percent_of_strongest": null, "kinetic_energy_and_motion": "O 100%; bends SO₄ groups"}, {"frequency_cm-1": 432, "symmetry": "B2g", "area_percent_of_strongest": null, "kinetic_energy_and_motion": "O 99%; bends SO₄ groups"}, {"frequency_cm-1": 432, "symmetry": "B3g", "area_percent_of_strongest": null, "kinetic_energy_and_motion": "O 100%; bends SO₄ groups"}, {"frequency_cm-1": 438, "symmetry": "B1g", "area_percent_of_strongest": null, "kinetic_energy_and_motion": "O 100%; bends SO₄ groups"}, {"frequency_cm-1": 608, "symmetry": "Ag", "area_percent_of_strongest": null, "kinetic_energy_and_motion": "O 67%, S 33%; bends SO₄ groups"}, {"frequency_cm-1": 612, "symmetry": "B3g", "area_percent_of_strongest": null, "kinetic_energy_and_motion": "O 71%, S 29%; bends SO₄ groups"}, {"frequency_cm-1": 613, "symmetry": "B2g", "area_percent_of_strongest": null, "kinetic_energy_and_motion": "O 69%, S 30%; bends SO₄ groups"}, {"frequency_cm-1": 614, "symmetry": "B1g", "area_percent_of_strongest": null, "kinetic_energy_and_motion": "O 72%, S 28%; bends SO₄ groups"}, {"frequency_cm-1": 632, "symmetry": "Ag", "area_percent_of_strongest": null, "kinetic_energy_and_motion": "O 66%, S 32%; bends SO₄ groups"}, {"frequency_cm-1": 637, "symmetry": "B2g", "area_percent_of_strongest": null, "kinetic_energy_and_motion": "O 67%, S 33%; bends SO₄ groups"}, {"frequency_cm-1": 1095, "symmetry": "Ag", "area_percent_of_strongest": null, "kinetic_energy_and_motion": "O 62%, S 38%; stretches S–O antisymmetrically"}, {"frequency_cm-1": 1101, "symmetry": "B2g", "area_percent_of_strongest": null, "kinetic_energy_and_motion": "O 96%; stretches S–O"}, {"frequency_cm-1": 1112, "symmetry": "Ag", "area_percent_of_strongest": null, "kinetic_energy_and_motion": "O 84%, S 16%; stretches S–O"}, {"frequency_cm-1": 1119, "symmetry": "B2g", "area_percent_of_strongest": null, "kinetic_energy_and_motion": "O 63%, S 37%; stretches S–O antisymmetrically"}, {"frequency_cm-1": 1122, "symmetry": "Ag", "area_percent_of_strongest": null, "kinetic_energy_and_motion": "O 74%, S 26%; stretches S–O"}, {"frequency_cm-1": 1165, "symmetry": "B3g", "area_percent_of_strongest": null, "kinetic_energy_and_motion": "O 57%, S 43%; stretches S–O antisymmetrically"}, {"frequency_cm-1": 1170, "symmetry": "B1g", "area_percent_of_strongest": null, "kinetic_energy_and_motion": "O 57%, S 43%; stretches S–O antisymmetrically"}, {"frequency_cm-1": 1273, "symmetry": "B2g", "area_percent_of_strongest": null, "kinetic_energy_and_motion": "O 62%, S 38%; stretches S–O antisymmetrically"}], "optical_modes_by_where_symmetry_allows_them": {"Raman": "11Ag + 7B1g + 11B2g + 7B3g", "infrared": "13B1u + 9B2u + 13B3u", "neither Raman nor infrared": "10Au"}, "mean_electronic_permittivity": 2.76}, "structure": {"cell": {"a": 11.591, "b": 5.527, "c": 6.923}, "sites": [["Hf", "4c", 0.0606, 0.25, 0.1619], ["S", "4c", 0.3461, 0.25, 0.9737], ["O", "4a", 0, 0, 0], ["O", "4c", 0.2247, 0.25, 0.037], ["O", "4c", 0.4191, 0.25, 0.1483], ["O", "8d", 0.1323, 0.5304, 0.3617]], "relaxed_in": "r²SCAN", "starting_structure": "a guess, made by putting other elements into another crystal's structure, and relaxing or resizing it with learned potentials"}, "ground_state": {"method": "r²SCAN", "program": "dft", "energy_above_hull_meV_per_atom": 8, "magnetic_order": "none"}, "notes_on_the_results": {"notes": ["Its lines under 50 cm⁻¹ aren't counted among the strongest, in the shares or in the efficiencies. They lie close to the laser's own line, and their areas go nearly as the inverse square of an unsure frequency. As calculated, and in percent of the strongest line above 50 cm⁻¹, the area is 806 at 7 cm⁻¹.", "By the unsettled areas, the line of largest area above 50 cm⁻¹, at 1112 cm⁻¹ and of symmetry Ag, has an efficiency of 65.2 × 10⁻⁹ per cm and steradian, and 16% of the area of all the lines above 50 cm⁻¹. Together, they have 400 × 10⁻⁹ per cm and steradian.", "The line at 1122 cm⁻¹ is 65% as strong as the strongest, so the calculation's error could make them change places.", "No strongest line or area counts as a value, since the structure is unstable as calculated.", "In the vibration at 1112 cm⁻¹, with the largest move of an atom taken as 0.1 Å, the first-order changes of length include −0.02 to +0.13 Å for S–O (1.46 to 1.48 Å long) and −0.10 to 0.00 Å for Hf–O (1.91 to 2.24 Å long, and changing most at 2.24).", "For the three strongest lines above 50 cm⁻¹ by the unsettled areas, the sites with at least 15% of the kinetic energy are: O4 (76%) and S (16%) in the Ag line at 1112 cm⁻¹; O2 (49%), S (26%) and O3 (24%) in the Ag line at 1122 cm⁻¹; O4 (57%) and S (43%) in the B3g line at 1165 cm⁻¹. An element's sites are numbered in the structure's order.", "An imaginary frequency means that in r²SCAN the crystal would distort along that vibration. Moving the atoms along the vibration at 59i cm⁻¹ would lower the space group to P2_12_12_1.", "An imaginary mode, Au at 59i cm⁻¹, isn't Raman-active, and so isn't among the lines.", "Its harmonic spectrum, by frozen waves, has a mode of 64i cm⁻¹ at q = (1/2, 0, 1/2), so the crystal may distort at 0 K, and all of this is for the undistorted structure."]}, "run_times": {"this_property": ["r²SCAN DFPT Γ-point phonons, permittivity and Born charges with their ground state (28 atoms, 24 k-points, further k-points of its own for the field's response): 90 s on 16 vCPUs (AMD EPYC).", "r²SCAN DFPT Raman tensors and χ⁽²⁾ with their ground state (28 atoms, 18 k-points, 32-point k-mesh for the density and further k-points of its own for the field's response): 5.7 min on 16 vCPUs (Intel Xeon).", "Together these used 1.9 vCPU-hours."]}}